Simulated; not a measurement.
{"formula": "Y3Pt4In2", "space_group": "C2/m", "property": "Bader charges", "method": {"name": "r²SCAN, with Bader's analysis of the density", "program": "our DFT code", "known_error": "In our tests on over 100 crystals, our DFT code's and VASP's mean charges of an element differed by 0.01 e in the median, and by about 0.3 e at most, in perchlorates, where our DFT code's match a calculation with all the electrons."}, "notes": ["Sites are numbered by element in the order of the structure's list, and are given only where an element's atoms differ by 0.05 e or more.", "A Bader charge is not an oxidation state: in a salt it's usually smaller, and in an alloy it also counts how the atoms share the space.", "Our own script averages the atoms' charges, and gives any maximum of the density on a bond between two like atoms of a non-metal or metalloid to those atoms.", "Electrons between the atoms, as in an electride, count as an atom's unless the density has a maximum there.", "The values leave out spin–orbit coupling."], "caution": "The crystal's structure or ground state is in some doubt; see the notes after the results.", "structure": {"cell": {"a": 9.839, "b": 4.404, "c": 9.02, "beta": 93.24}, "sites": [["Y", "2a", 0, 0, 0], ["Y", "4i", 0.3734, 0, 0.6115], ["Pt", "4i", 0.0836, 0, 0.6233], ["Pt", "4i", 0.2977, 0, 0.9102], ["In", "4i", 0.3271, 0, 0.2146]], "relaxed_in": "r²SCAN", "starting_structure": "a guess, made by putting other elements into a known structure and scaling its cell"}, "values": {"mean_charges_e": {"Y": 1.78, "Pt": -1.51, "In": 0.35}, "charges_of_unlike_sites_e": {"Y1": 1.85, "Y2": 1.74, "Pt1": -1.58, "Pt2": -1.43}, "mean_basin_volumes_Å3": {"Y": 15.5, "Pt": 27.1, "In": 20.2}}, "ground_state": {"method": "r²SCAN", "program": "our DFT code", "energy_above_hull_meV_per_atom": 90, "magnetic_order": "none"}, "notes_on_the_results": {"notes": ["The remaining notes are on the crystal's structure and ground state.", "The crystal's relaxation moved far from the starting structure."]}, "run_times": {"this_property": ["Our DFT code, r²SCAN single point with Bader charges (9 atoms, 450 k-points): 11 s on 16 vCPUs (AMD EPYC)."]}}